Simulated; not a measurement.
{"material": "P4/nmm NaMgAs(001) on F-43m ScPdSb(110)", "family": "junctions of semiconductors and insulators", "design": {"substrate": "ScPdSb", "film": "NaMgAs", "fit": 1}, "method": "One abrupt interface between two stoichiometric slabs in vacuum, at 0 K, with the film strained to the substrate. Indices are on the axes of each space group's standard setting. Each crystal was relaxed beforehand in r²SCAN+rVV10 in VASP. The learned potential PET-MAD ranked its faces and endings, and with D3 chose the arrangement, and but for magnetic metals and some other magnets set the film's thinning and inner displacements and each slab's far face, which DFT holds as they are. r²SCAN+rVV10 in our DFT code (PAW, 480 eV, dipole correction) relaxed up to 6 Å on each side of the interface, and the same atoms of each slab alone, for up to three pairs of endings. The values are those of the pair with the highest work of separation less the cost of its two cuts, which is the potential's less what the bare slabs gain in DFT. Band edges are those of the unstrained bulk crystals in HSE06, plus any spin–orbit shift from r²SCAN in VASP, lined up by the atoms' potentials in each slab's middle, and followed to the interface along any field there.", "check_against_measurements": {"summary": "The valence offsets were compared with published measurements on 103 pairs, whatever face was measured, and the conduction offsets on 40, many of them derived from measured gaps. They were 0.91 and 0.93 eV off (root mean square). Half of the valence offsets were within 0.38 eV, but 19 missed by over 1 eV, and the worst by 3.9 eV. Sorted afterwards, those with a face that is said to be made neutral by a partly filled plane, or with a warning of a field, did no better than predicting no change, and those with a gap of over 6 eV were about 1.2 eV off. The work and the dipole are unchecked. About a fifth of the library was added after this comparison: most of its magnets, ordered alloys and semimetals, every crystal of over 24 atoms, and those with Pr, Nd or a noble gas.", "properties": {"valence offset": {"bar": "missed, with a mean error in a change of 0.92 eV, against a bar of 0.35 and 1.76 for predicting no change", "least_change_taken_as_resolved": "0.95 eV"}, "conduction offset": {"bar": "missed, with a mean error in a change of 0.70 eV, against a bar of 0.35 and 1.42 for predicting no change", "least_change_taken_as_resolved": "0.95 eV"}}}, "known_limit": "Our DFT code often warns that a k-mesh, which is shifted off Γ, lacks the crystal's symmetry. For 107 bulk crystals with that warning, the HSE06 gaps were within 0.1 eV of VASP's. Its effect on the slabs is untested.", "warnings": ["Nothing tests how far the two crystals would react in time, or whether this interface could be grown. Other faces, endings or oxygen contents can give very different values."], "substrate": {"formula": "ScPdSb", "space_group": "F-43m", "lattice_lengths_A": [6.328, 6.328, 6.328], "face": "(110)", "cells_in_the_ending": 1, "outer_planes_before_relaxing": "ScPdSb, ScPdSb at 2.2 Å", "on_the_relaxed_bare_face": "each element's outermost atom lies at a depth of 0.0 Å for Sb, 0.3 Å for Sc and 0.3 Å for Pd", "hse06_gap_eV": 0.4, "r2scan_rvv10_gap_without_spin_orbit_coupling_eV": 0.33, "spin_orbit_coupling_included": true, "bare_ionisation_energy_eV": 4.0, "bare_electron_affinity_eV": 3.6}, "film": {"formula": "NaMgAs", "space_group": "P4/nmm", "lattice_lengths_A": [4.365, 4.365, 7.084], "face": "(001)", "cells_in_the_ending": 1, "outer_planes_before_relaxing": "Na, As at 1.0 Å, Mg₂ at 2.6 Å", "on_the_relaxed_bare_face": "each element's outermost atom lies at a depth of 0.0 Å for Na, 0.9 Å for As and 2.5 Å for Mg", "note": "The lattice lengths are the unstrained crystal's, and the bare levels the strained film's.", "hse06_gap_eV": 1.76, "r2scan_rvv10_gap_without_spin_orbit_coupling_eV": 1.73, "spin_orbit_coupling_included": true, "bare_ionisation_energy_eV": 3.16, "bare_electron_affinity_eV": 1.41}, "fit": "3 cells of NaMgAs(001) on 2 of ScPdSb(110), with [100] along [1-10], in 56.6 Å² and 114 atoms; the film is strained by +2.5% and −3.4% in the plane and +0.6% along its normal", "values": {"valence_offset_eV": -1.14, "conduction_offset_eV": 0.21, "work_of_separation_J_per_m2": 0.72, "shortest_distance_across_A": 2.76, "interface_dipole_eV": -1.98, "alignment": "straddling (type I), with the lower conduction edge in ScPdSb and the higher valence edge in ScPdSb"}, "standard_errors": {}, "definitions": {"valence_offset_eV": "The film's valence edge less the substrate's.", "conduction_offset_eV": "The film's conduction edge less the substrate's.", "work_of_separation_J_per_m2": "The energy to part the interface into two relaxed slabs, with the film still strained.", "shortest_distance_across_A": "The shortest distance between an atom of the substrate and one of the film.", "interface_dipole_eV": "How far joining raises the film's levels against the substrate's, from where a common vacuum level puts them."}, "search": ["the learned potential PET-MAD, with D3's dispersion, relaxed 32 placings, and has a work of separation of 0.84 J/m² for this one", "ScPdSb ends, before relaxing and in one cell of its face, in ScPdSb, ScPdSb at 2.2 Å", "NaMgAs ends, before relaxing and in one cell of its face, in Na, As at 1.0 Å, Mg₂ at 2.6 Å"], "other_endings": [], "bonding": "shortest distance across 2.76 Å (Na–Pd, the film's atom first); contacts within 1.17 times their covalent radii and 0.7 Å of both atoms' shortest: Na–Pd 3.5 per nm² at 2.76–2.95 Å, As–Sc 3.5 per nm² at 2.94–3.17 Å, Na–Sb 7.1 per nm² at 3.11–3.32 Å, Na–Sc 3.5 per nm² at 3.55 Å", "structure": {"cell_A": [[4.475, 0.0, 0.0], [0.0, 12.656, 0.0], [0.0, 0.0, 56.0]], "symbols": "Sc Pd Sb Sc Pd Sb Sc Pd Sb Sc Pd Sb Sc Pd Sb Sc Pd Sb Sc Pd Sb Sc Pd Sb Sc Pd Sb Sc Pd Sb Sc Pd Sb Sc Pd Sb Sc Pd Sb Sc Pd Sb Sc Pd Sb Sc Pd Sb Sc Pd Sb Sc Pd Sb Sc Pd Sb Sc Pd Sb Na As Mg Mg As Na Na As Mg Mg As Na Na As Mg Mg As Na Na As Mg Mg As Na Na As Mg Mg As Na Na As Mg Mg As Na Na As Mg Mg As Na Na As Mg Mg As Na Na As Mg Mg As Na", "substrate_atoms": 60, "positions_from_the_learned_potential_A": [[2.24, 3.11, 7.42], [0.01, 1.5, 7.4], [2.25, 12.56, 7.13], [0.0, 12.65, 9.49], [2.24, 4.74, 9.55], [0.0, 3.17, 9.52], [2.24, 3.16, 11.76], [0.0, 1.58, 11.76], [2.24, 0.0, 11.76], [0.0, 0.0, 13.99], [2.24, 4.75, 13.99], [0.0, 3.16, 13.99], [2.24, 3.16, 16.23], [0.0, 1.58, 16.23], [2.24, 0.0, 16.23], [0.0, 0.0, 18.47], [2.24, 4.75, 18.47], [0.0, 3.16, 18.47], [2.24, 3.16, 20.71], [0.0, 1.58, 20.71], [2.24, 0.0, 20.71], [4.47, 0.0, 22.94], [2.23, 4.74, 22.94], [4.47, 3.16, 22.94], [2.23, 3.15, 25.18], [4.47, 1.58, 25.17], [2.23, 0.05, 25.18], [4.47, 12.54, 27.49], [2.23, 4.74, 27.26], [4.47, 3.14, 27.46], [2.24, 9.43, 7.42], [0.01, 7.83, 7.4], [2.25, 6.23, 7.13], [0.0, 6.32, 9.49], [2.24, 11.07, 9.55], [0.0, 9.5, 9.52], [2.24, 9.49, 11.76], [0.0, 7.91, 11.76], [2.24, 6.33, 11.76], [0.0, 6.33, 13.99], [2.24, 11.07, 13.99], [0.0, 9.49, 13.99], [2.24, 9.49, 16.23], [0.0, 7.91, 16.23], [2.24, 6.33, 16.23], [0.0, 6.33, 18.47], [2.24, 11.07, 18.47], [0.0, 9.49, 18.47], [2.24, 9.49, 20.71], [0.0, 7.91, 20.71], [2.24, 6.33, 20.71], [4.47, 6.31, 22.92], [2.23, 11.09, 22.95], [4.47, 9.5, 22.91], [2.24, 9.49, 25.15], [4.47, 7.88, 25.09], [2.23, 6.36, 25.17], [4.47, 6.4, 27.5], [2.23, 11.08, 27.28], [4.47, 9.46, 27.29], [4.44, 11.68, 48.87], [2.2, 1.13, 47.94], [4.44, 1.13, 46.39], [2.21, 11.68, 46.35], [4.44, 11.68, 44.83], [2.21, 1.13, 43.81], [4.45, 11.68, 41.9], [2.22, 1.13, 40.85], [4.45, 1.13, 39.31], [2.22, 11.68, 39.27], [4.45, 11.68, 37.74], [2.21, 1.13, 36.69], [4.45, 11.68, 34.77], [2.22, 0.97, 33.78], [4.45, 1.08, 32.28], [2.22, 11.77, 31.82], [4.45, 11.89, 30.32], [2.23, 1.83, 29.47], [4.44, 7.46, 48.87], [2.2, 9.57, 47.94], [4.44, 9.56, 46.39], [2.21, 7.46, 46.35], [4.44, 7.46, 44.83], [2.21, 9.57, 43.81], [4.45, 7.46, 41.9], [2.22, 9.57, 40.85], [4.45, 9.57, 39.31], [2.22, 7.46, 39.27], [4.45, 7.46, 37.74], [2.21, 9.57, 36.69], [4.45, 7.46, 34.77], [2.22, 9.67, 33.43], [4.45, 9.63, 31.89], [2.22, 7.45, 32.13], [4.46, 7.27, 30.54], [2.23, 9.0, 29.38], [4.44, 3.24, 48.87], [2.2, 5.35, 47.94], [4.44, 5.35, 46.39], [2.21, 3.24, 46.35], [4.44, 3.24, 44.83], [2.21, 5.35, 43.81], [4.45, 3.24, 41.9], [2.22, 5.35, 40.85], [4.45, 5.35, 39.31], [2.22, 3.24, 39.27], [4.45, 3.24, 37.74], [2.21, 5.35, 36.69], [4.45, 3.24, 34.77], [2.22, 5.47, 33.87], [4.45, 5.39, 32.42], [2.22, 3.21, 32.48], [4.46, 3.29, 31.02], [2.21, 5.09, 29.98]], "relaxed_positions_A": [[2.24, 3.11, 7.42], [0.01, 1.5, 7.4], [2.25, 12.56, 7.13], [0.0, 12.65, 9.49], [2.24, 4.74, 9.55], [0.0, 3.17, 9.52], [2.24, 3.16, 11.76], [0.0, 1.58, 11.76], [2.24, 0.0, 11.76], [0.0, 0.0, 13.99], [2.24, 4.75, 13.99], [0.0, 3.16, 13.99], [2.24, 3.16, 16.23], [0.0, 1.58, 16.23], [2.24, 0.0, 16.23], [0.0, 0.0, 18.47], [2.24, 4.75, 18.47], [0.0, 3.16, 18.47], [2.24, 3.16, 20.71], [0.0, 1.58, 20.71], [2.24, 0.0, 20.71], [4.47, -0.01, 22.95], [2.24, 4.74, 22.94], [4.47, 3.16, 22.94], [2.23, 3.15, 25.19], [4.47, 1.55, 25.15], [2.23, 0.05, 25.19], [4.47, 12.56, 27.5], [2.23, 4.76, 27.25], [4.47, 3.12, 27.46], [2.24, 9.43, 7.42], [0.01, 7.83, 7.4], [2.25, 6.23, 7.13], [0.0, 6.32, 9.49], [2.24, 11.07, 9.55], [0.0, 9.5, 9.52], [2.24, 9.49, 11.76], [0.0, 7.91, 11.76], [2.24, 6.33, 11.76], [0.0, 6.33, 13.99], [2.24, 11.07, 13.99], [0.0, 9.49, 13.99], [2.24, 9.49, 16.23], [0.0, 7.91, 16.23], [2.24, 6.33, 16.23], [0.0, 6.33, 18.47], [2.24, 11.07, 18.47], [0.0, 9.49, 18.47], [2.24, 9.49, 20.71], [0.0, 7.91, 20.71], [2.24, 6.33, 20.71], [4.47, 6.3, 22.92], [2.24, 11.1, 22.94], [4.47, 9.5, 22.91], [2.23, 9.5, 25.14], [4.47, 7.86, 25.08], [2.23, 6.37, 25.17], [4.47, 6.43, 27.47], [2.23, 11.09, 27.26], [4.47, 9.46, 27.28], [4.45, 11.67, 48.95], [2.21, 1.13, 48.02], [4.45, 1.12, 46.47], [2.21, 11.67, 46.43], [4.45, 11.67, 44.9], [2.22, 1.12, 43.89], [4.46, 11.67, 41.98], [2.22, 1.12, 40.92], [4.46, 1.12, 39.39], [2.22, 11.67, 39.35], [4.46, 11.67, 37.81], [2.22, 1.12, 36.76], [4.46, 11.67, 34.85], [2.22, 0.94, 33.85], [4.46, 1.06, 32.34], [2.22, 11.75, 31.87], [4.45, 11.86, 30.36], [2.23, 1.79, 29.51], [4.45, 7.45, 48.95], [2.21, 9.56, 48.02], [4.45, 9.56, 46.47], [2.21, 7.45, 46.43], [4.45, 7.45, 44.9], [2.22, 9.56, 43.89], [4.46, 7.45, 41.98], [2.22, 9.56, 40.92], [4.46, 9.56, 39.39], [2.22, 7.45, 39.35], [4.46, 7.45, 37.81], [2.22, 9.56, 36.76], [4.46, 7.45, 34.85], [2.22, 9.63, 33.48], [4.46, 9.6, 31.92], [2.22, 7.41, 32.15], [4.46, 7.24, 30.54], [2.23, 9.06, 29.41], [4.45, 3.24, 48.95], [2.21, 5.34, 48.02], [4.45, 5.34, 46.47], [2.21, 3.23, 46.43], [4.45, 3.23, 44.9], [2.22, 5.34, 43.89], [4.46, 3.23, 41.98], [2.22, 5.34, 40.92], [4.46, 5.34, 39.39], [2.22, 3.23, 39.35], [4.46, 3.23, 37.81], [2.22, 5.34, 36.76], [4.46, 3.23, 34.85], [2.22, 5.47, 33.93], [4.46, 5.37, 32.46], [2.22, 3.2, 32.54], [4.46, 3.26, 31.09], [2.22, 5.05, 29.99]], "largest_force_eV_per_A": 0.016}, "run_times": ["structure search with the learned potential PET-MAD and D3 (114 atoms): 171 s on 16 vCPUs (AMD EPYC).", "r²SCAN+rVV10 potentials and edges of a bulk crystal in our DFT code, 2 runs (3 to 6 atoms): 4 to 10 s each on 16 vCPUs (AMD EPYC, Intel Xeon).", "HSE06 band edges of a bulk crystal in our DFT code, 2 runs (3 to 6 atoms): 9 to 12 s each on 16 vCPUs (AMD EPYC).", "r²SCAN+rVV10 relaxation of a slab in our DFT code, 3 runs (54 to 114 atoms): 35 to 445 s each on 16 vCPUs (AMD EPYC).", "r²SCAN+rVV10 single point of a slab in our DFT code, 3 runs (54 to 114 atoms): 30 to 477 s each on 16 vCPUs (AMD EPYC, Intel Xeon)."]}